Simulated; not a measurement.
{"material": "F-43m HfPdSn(110) on Fm-3m RaF₂(110)", "family": "junctions of semiconductors and insulators", "design": {"substrate": "RaF2", "film": "HfPdSn", "fit": 1}, "method": "One abrupt interface between two stoichiometric slabs in vacuum, at 0 K, with the film strained to the substrate. Indices are on the axes of each space group's standard setting. Each crystal was relaxed beforehand in r²SCAN+rVV10 in VASP. The learned potential PET-MAD ranked its faces and endings, and with D3 chose the arrangement, and but for magnetic metals and some other magnets set the film's thinning and inner displacements and each slab's far face, which DFT holds as they are. r²SCAN+rVV10 in our DFT code (PAW, 480 eV, dipole correction) relaxed up to 6 Å on each side of the interface, and the same atoms of each slab alone, for up to three pairs of endings. The values are those of the pair with the highest work of separation less the cost of its two cuts, which is the potential's less what the bare slabs gain in DFT. Band edges are those of the unstrained bulk crystals in HSE06, plus any spin–orbit shift from r²SCAN in VASP, lined up by the atoms' potentials in each slab's middle, and followed to the interface along any field there.", "check_against_measurements": {"summary": "The valence offsets were compared with published measurements on 103 pairs, whatever face was measured, and the conduction offsets on 40, many of them derived from measured gaps. They were 0.91 and 0.93 eV off (root mean square). Half of the valence offsets were within 0.38 eV, but 19 missed by over 1 eV, and the worst by 3.9 eV. Sorted afterwards, those with a face that is said to be made neutral by a partly filled plane, or with a warning of a field, did no better than predicting no change, and those with a gap of over 6 eV were about 1.2 eV off. The work and the dipole are unchecked. About a fifth of the library was added after this comparison: most of its magnets, ordered alloys and semimetals, every crystal of over 24 atoms, and those with Pr, Nd or a noble gas.", "properties": {"valence offset": {"bar": "missed, with a mean error in a change of 0.92 eV, against a bar of 0.35 and 1.76 for predicting no change", "least_change_taken_as_resolved": "0.95 eV"}, "conduction offset": {"bar": "missed, with a mean error in a change of 0.70 eV, against a bar of 0.35 and 1.42 for predicting no change", "least_change_taken_as_resolved": "0.95 eV"}}}, "known_limit": "Our DFT code often warns that a k-mesh, which is shifted off Γ, lacks the crystal's symmetry. For 107 bulk crystals with that warning, the HSE06 gaps were within 0.1 eV of VASP's. Its effect on the slabs is untested.", "warnings": ["Nothing tests how far the two crystals would react in time, or whether this interface could be grown. Other faces, endings or oxygen contents can give very different values."], "caution": "Some of these results are doubtful; see the notes after them.", "substrate": {"formula": "RaF2", "space_group": "Fm-3m", "lattice_lengths_A": [6.355, 6.355, 6.355], "face": "(110)", "cells_in_the_ending": 1, "outer_planes_before_relaxing": "RaF₂, RaF₂ at 2.2 Å", "on_the_relaxed_bare_face": "each element's outermost atom lies at a depth of 0.0 Å for F and 0.0 Å for Ra", "hse06_gap_eV": 7.8, "r2scan_rvv10_gap_without_spin_orbit_coupling_eV": 6.5, "spin_orbit_coupling_included": true, "bare_ionisation_energy_eV": 7.79, "bare_electron_affinity_eV": -0.01}, "film": {"formula": "HfPdSn", "space_group": "F-43m", "lattice_lengths_A": [6.301, 6.301, 6.301], "face": "(110)", "cells_in_the_ending": 1, "outer_planes_before_relaxing": "HfPdSn, HfPdSn at 2.2 Å", "on_the_relaxed_bare_face": "each element's outermost atom lies at a depth of 0.0 Å for Sn, 0.3 Å for Pd and 0.3 Å for Hf", "note": "The lattice lengths are the unstrained crystal's, and the bare levels the strained film's.", "hse06_gap_eV": 0.58, "r2scan_rvv10_gap_without_spin_orbit_coupling_eV": 0.48, "spin_orbit_coupling_included": true, "bare_ionisation_energy_eV": 4.69, "bare_electron_affinity_eV": 4.11}, "fit": "1 cell of HfPdSn(110) on 1 of RaF₂(110), with [1-10] along [1-10], in 28.6 Å² and 57 atoms; the film is strained by +0.9% and +0.9% in the plane and −0.6% along its normal", "values": {"valence_offset_eV": 4.7, "conduction_offset_eV": -2.52, "work_of_separation_J_per_m2": 1.38, "shortest_distance_across_A": 2.0, "interface_dipole_eV": 1.59, "alignment": "straddling (type I), with the lower conduction edge in HfPdSn and the higher valence edge in HfPdSn"}, "standard_errors": {}, "definitions": {"valence_offset_eV": "The film's valence edge less the substrate's.", "conduction_offset_eV": "The film's conduction edge less the substrate's.", "work_of_separation_J_per_m2": "The energy to part the interface into two relaxed slabs, with the film still strained.", "shortest_distance_across_A": "The shortest distance between an atom of the substrate and one of the film.", "interface_dipole_eV": "How far joining raises the film's levels against the substrate's, from where a common vacuum level puts them."}, "search": ["the learned potential PET-MAD, with D3's dispersion, relaxed 32 placings, and has a work of separation of 1.69 J/m² for this one", "RaF₂ ends, before relaxing and in one cell of its face, in RaF₂, RaF₂ at 2.2 Å", "HfPdSn ends, before relaxing and in one cell of its face, in HfPdSn, HfPdSn at 2.2 Å"], "other_endings": [], "bonding": "shortest distance across 2.00 Å (Hf–F, the film's atom first); contacts within 1.17 times their covalent radii and 0.7 Å of both atoms' shortest: Hf–F 3.5 per nm² at 2.00 Å, Sn–Ra 7.0 per nm² at 3.75 Å, Pd–Ra 3.5 per nm² at 4.06 Å", "structure": {"cell_A": [[4.494, 0.0, 0.0], [0.0, 6.355, 0.0], [0.0, 0.0, 53.76]], "symbols": "Ra F F Ra F F Ra F F Ra F F Ra F F Ra F F Ra F F Ra F F Ra F F Hf Pd Sn Hf Pd Sn Hf Pd Sn Hf Pd Sn Hf Pd Sn Hf Pd Sn Hf Pd Sn Hf Pd Sn Hf Pd Sn Hf Pd Sn", "substrate_atoms": 27, "positions_from_the_learned_potential_A": [[4.47, 0.01, 6.72], [2.22, 1.49, 6.82], [2.22, 4.89, 6.85], [2.24, 3.18, 8.9], [4.49, 4.8, 8.97], [4.49, 1.55, 8.97], [0.0, 0.0, 11.29], [2.25, 1.59, 11.29], [2.25, 4.77, 11.29], [2.25, 3.18, 13.53], [0.0, 4.77, 13.53], [0.0, 1.59, 13.53], [0.0, 0.0, 15.78], [2.25, 1.59, 15.78], [2.25, 4.77, 15.78], [2.25, 3.18, 18.03], [0.0, 4.77, 18.03], [0.0, 1.59, 18.03], [4.49, 0.01, 20.38], [2.25, 1.66, 20.27], [2.25, 4.74, 20.2], [2.25, 3.21, 22.71], [0.01, 4.57, 22.41], [0.01, 1.71, 22.44], [0.01, 6.29, 24.56], [2.25, 6.08, 22.94], [2.26, 1.58, 25.0], [0.0, 4.97, 46.75], [2.25, 0.18, 46.77], [4.49, 1.84, 47.04], [2.25, 1.76, 44.7], [0.01, 3.35, 44.61], [2.25, 4.91, 44.64], [0.0, 4.94, 42.43], [2.25, 0.17, 42.43], [0.0, 1.75, 42.43], [2.25, 1.77, 40.22], [0.01, 3.35, 40.22], [2.25, 4.93, 40.21], [0.0, 4.94, 38.0], [2.25, 0.17, 38.0], [0.0, 1.75, 38.0], [2.25, 1.77, 35.79], [0.01, 3.35, 35.79], [2.25, 4.93, 35.79], [0.0, 4.94, 33.57], [2.25, 0.17, 33.57], [0.0, 1.75, 33.57], [2.25, 1.77, 31.37], [0.01, 3.35, 31.36], [2.25, 4.93, 31.37], [0.01, 4.95, 29.14], [2.25, 0.18, 29.18], [0.01, 1.73, 29.17], [2.25, 1.94, 27.02], [0.01, 3.38, 27.0], [2.25, 4.95, 26.92]], "relaxed_positions_A": [[4.47, 0.01, 6.72], [2.22, 1.49, 6.82], [2.22, 4.89, 6.85], [2.24, 3.18, 8.9], [4.49, 4.8, 8.97], [4.49, 1.55, 8.97], [0.0, 0.0, 11.29], [2.25, 1.59, 11.29], [2.25, 4.77, 11.29], [2.25, 3.18, 13.53], [0.0, 4.77, 13.53], [0.0, 1.59, 13.53], [0.0, 0.0, 15.78], [2.25, 1.59, 15.78], [2.25, 4.77, 15.78], [2.25, 3.18, 18.03], [0.0, 4.77, 18.03], [0.0, 1.59, 18.03], [4.49, -0.02, 20.29], [2.25, 1.61, 20.26], [2.25, 4.74, 20.23], [2.25, 3.19, 22.45], [0.0, 4.57, 22.44], [0.0, 1.68, 22.5], [0.0, 6.31, 24.44], [2.25, 5.98, 23.18], [2.25, 1.78, 25.18], [0.0, 5.07, 46.99], [2.25, 0.28, 47.01], [4.49, 1.94, 47.27], [2.25, 1.86, 44.93], [0.01, 3.44, 44.85], [2.25, 5.01, 44.88], [0.0, 5.04, 42.67], [2.25, 0.27, 42.67], [0.01, 1.84, 42.67], [2.25, 1.86, 40.45], [0.01, 3.44, 40.45], [2.25, 5.02, 40.45], [0.0, 5.04, 38.24], [2.25, 0.27, 38.24], [0.01, 1.84, 38.24], [2.25, 1.86, 36.03], [0.01, 3.44, 36.03], [2.25, 5.02, 36.02], [0.0, 5.04, 33.81], [2.25, 0.27, 33.81], [0.01, 1.84, 33.81], [2.25, 1.87, 31.59], [0.01, 3.44, 31.6], [2.25, 5.02, 31.6], [0.01, 5.04, 29.38], [2.25, 0.29, 29.41], [0.01, 1.81, 29.41], [2.25, 1.97, 27.17], [0.01, 3.43, 27.29], [2.25, 5.04, 27.16]], "largest_force_eV_per_A": 0.059}, "notes_on_the_results": {"warnings": ["The joined cell has rearranged, moving an atom of F in RaF₂ by 3.0 Å, and another search could end elsewhere."]}, "run_times": ["structure search with the learned potential PET-MAD and D3 (57 atoms): 168 s on 16 vCPUs (AMD EPYC).", "r²SCAN+rVV10 potentials and edges of a bulk crystal in our DFT code (3 atoms): 5 s on 16 vCPUs (AMD EPYC).", "HSE06 band edges of a bulk crystal in our DFT code (3 atoms): 33 s on 16 vCPUs (AMD EPYC).", "r²SCAN+rVV10 potentials and edges of a bulk crystal in our DFT code (3 atoms): 12 s on 16 vCPUs (Intel Xeon).", "HSE06 band edges of a bulk crystal in our DFT code (3 atoms): 8 s on 16 vCPUs (AMD EPYC).", "r²SCAN+rVV10 relaxation of a slab in our DFT code, 2 runs (27 to 57 atoms): 97 to 3,711 s each on 16 vCPUs (AMD EPYC, Intel Xeon).", "r²SCAN+rVV10 single point of a slab in our DFT code, 2 runs (27 to 57 atoms): 34 to 628 s each on 16 vCPUs (AMD EPYC, Intel Xeon).", "r²SCAN+rVV10 relaxation of a slab in our DFT code (30 atoms): 103 s on 16 vCPUs (Intel Xeon).", "r²SCAN+rVV10 single point of a slab in our DFT code (30 atoms): 76 s on 16 vCPUs (Intel Xeon)."]}